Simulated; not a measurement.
{"series": "Adsorption of the methylaluminium chlorides on fluorinated bixbyite In₂O₃(111), with 3.4 bridging F per nm²", "what_changes": "the number of Cl", "about": "These values are gathered from the members' own records, and the series may have further members that aren't given here. A pair of members is compared in the methods that have both. The methods disagree on it if two put it in opposite orders, each by more than any stated margin, and it's otherwise too close to tell if one is within that margin. Signs are counted likewise. A percentage is null where the mean size is within the margin. Agreement between methods doesn't show that they're right.", "quantities": [{"quantity": "adsorption energy, in eV", "methods_and_checks": ["Plane-wave PAW DFT, with one adsorbate in a periodic slab's cell. A learned potential proposed the poses, r²SCAN+rVV10 relaxed the best, and the other functionals took its lowest structure, which they relaxed again on metals and left as it was elsewhere, so another form may be lower in them. Each value is for the lowest structure found in which the adsorbate stays whole, counted from the clean slab and the free adsorbate, and is negative for binding. A member that reacted in every start, or in effect in its lowest structure, is missing. Reactions weren't searched for and no barrier was calculated, so a member with no remark on a lower product may be only metastable too. Members can also differ in their cell, as each one's coverage shows, and unlike surfaces in their slab's thickness and in how fully they're ended."], "members": [{"member": "AlMe3", "note": "0.6 per nm²; Al bonded to the surface's O at 1.84 Å; counted from the monomer, though its vapour can be largely dimers; the search also met a lower product of a reaction, at -2.34 eV in r²SCAN+rVV10; that product may have a partly filled band, so its energy may depend more than usual on the coverage; its class is unchecked against measurements; its own record has a doubt", "r²SCAN+rVV10": -2.07, "rev-vdW-DF2": -1.62, "RPBE-D3": -1.41, "HSE06-D3": -2.09, "ωB97M-V": -2.06}, {"member": "AlMe2Cl", "note": "0.6 per nm²; Al bonded to the surface's O at 1.84 Å; counted from the monomer, though its vapour can be largely dimers; the search also met a lower product of a reaction, at -3.01 eV in r²SCAN+rVV10; its class is unchecked against measurements", "r²SCAN+rVV10": -2.45, "rev-vdW-DF2": -2.03, "RPBE-D3": -1.82, "HSE06-D3": -2.5, "ωB97M-V": -2.45}, {"member": "AlCl3", "note": "0.6 per nm²; Al bonded to the surface's F at 1.71 Å, with 1 In–F bond of the slab opened; counted from the monomer, though its vapour can be largely dimers; its class is unchecked against measurements", "r²SCAN+rVV10": -2.86, "rev-vdW-DF2": -2.4, "RPBE-D3": -2.15, "HSE06-D3": -2.98, "ωB97M-V": -2.83}], "agreement": {"margin": 0.05, "all methods": {"on_each_member's_sign": {"agree": 3, "disagree": 0}, "on_each_pair's_order": {"agree": 3, "disagree": 0}}, "rev-vdW-DF2 against r²SCAN+rVV10": {"on_each_member's_sign": {"agree": 3, "disagree": 0}, "on_each_pair's_order": {"agree": 3, "disagree": 0}, "mean_difference": 0.443, "mean_absolute_difference_as_percent_of_the_mean_size": 18.0, "mean_absolute_difference_in_changes_between_members_as_percent_of_their_mean_size": 5.1}, "RPBE-D3 against r²SCAN+rVV10": {"on_each_member's_sign": {"agree": 3, "disagree": 0}, "on_each_pair's_order": {"agree": 3, "disagree": 0}, "mean_difference": 0.667, "mean_absolute_difference_as_percent_of_the_mean_size": 27.1, "mean_absolute_difference_in_changes_between_members_as_percent_of_their_mean_size": 10.1}, "HSE06-D3 against r²SCAN+rVV10": {"on_each_member's_sign": {"agree": 3, "disagree": 0}, "on_each_pair's_order": {"agree": 3, "disagree": 0}, "mean_difference": -0.0633, "mean_absolute_difference_as_percent_of_the_mean_size": 2.6, "mean_absolute_difference_in_changes_between_members_as_percent_of_their_mean_size": 12.7}, "ωB97M-V against r²SCAN+rVV10": {"on_each_member's_sign": {"agree": 3, "disagree": 0}, "on_each_pair's_order": {"agree": 3, "disagree": 0}, "mean_difference": 0.0133, "mean_absolute_difference_as_percent_of_the_mean_size": 0.5, "mean_absolute_difference_in_changes_between_members_as_percent_of_their_mean_size": 3.8}}}]}